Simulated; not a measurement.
{"reaction": "Ga(CH3)(NH2)2 + NH3 → Ga(NH2)3 + CH4", "what": "Protolysis in the gas: the NH2 of NH3 takes the place of CH3 on Ga, and that leaves with its H.", "about": "One reaction of two uncharged molecules in the gas. The first is a precursor for atomic layer or chemical vapour deposition, a fragment of one or the product of its earlier exchanges, and the other a co-reactant, etchant, by-product or radical that it may meet. Such reactions run where doses overlap, and are only analogues of those on a surface. The reaction was listed by rule, so the same pair may react faster in another way, and its molecules may never have been made. Each is taken as a monomer, though some, such as BH3 and many of Al's, dimerise. Formulas show which atoms are joined, and no multiple bonds.", "method": {"program": "PySCF 2.15.1, in Gaussian basis sets with density fitting. Elements beyond Kr have scalar-relativistic core potentials, and lighter ones no relativity.", "search": "The learned potential OrbMol-v2 searched each molecule's shapes, conformers and spins. It sought the path from random guesses with the bonds half made, and by drawing the free molecules together, and followed each saddle down on both sides. Isomers of one complex are taken to interconvert freely.", "structures": "The lowest few forms of each molecule and the lowest path's saddles were relaxed in ωB97X-D3(BJ), in def2-TZVP with def2-SVP on C and H. So were that path's intermediates, and the reactants' complex and the deepest one where the potential binds them by over 34 kJ/mol, in one whole spin. That functional also gave the harmonic vibrations (by finite differences), the dipoles, the Mayer bond orders and the Hirshfeld charges, whose free atoms are spherical, spin-restricted Hartree–Fock ones.", "energies": "Single points on those structures in def2-TZVPD, with no counterpoise correction. ωB97M-V is the main method, and each molecule has the spin that is lowest in it. Open shells are unrestricted, and so is a singlet saddle, pair's complex or molecule with a partly filled d shell, where ωB97X-D3(BJ) finds that lower. Those states were tested for stability only in that functional, from which the others start. The d⁰ molecules of Cr, Ru and Os were tested too, unless a doubt says otherwise, but are taken as open shells only where all four functionals prefer that by 8 kJ/mol or more, since exact exchange favours it. Other singlet molecules are restricted and untested. r²SCAN has no exact exchange, and usually puts barriers too low. Spin–orbit coupling is left out, but for the levels of free O, OH and halogen atoms, which are from separate first-order PBE0 runs in our DFT code.", "CCSD(T)": "On restricted Hartree–Fock orbitals with a frozen core, in def2-TZVPP, plus MP2's change on going to def2-QZVPP. It isn't extrapolated to a complete basis. Transition metals' outer s and p shells, and the d shells of Ga to Br and In to I, are correlated in these valence bases with no counterpoise correction, which overbinds their saddles and complexes (by up to 26 kJ/mol, or 39%, in a few tests in MP2).", "thermal_terms": "Ideal gases at 1 bar, of rigid rotors with unscaled harmonic vibrations, each in one conformer. The entropy of modes under about 100 cm⁻¹ is damped by Grimme's formula. All the methods share these terms.", "rates": "Transition-state theory from the free reactants over each saddle, with Eckart's tunnelling. That is in series with their meeting, as hard spheres 5 Å across, and with the products' parting, by detailed balance with such a meeting (or for a single product, with its falling apart at kT/h). They're forward rates, in the limit of high pressure, with any complex in a steady state. An error of 10 kJ/mol changes one eightfold at 300 °C. The shared entropies' error can be tenfold too, and isn't in the spread."}, "known_errors": ["Against measurements on small molecules, ωB97M-V missed three of our five marks. Its reaction enthalpies are off by 7 kJ/mol on average (8%) in 27 cases with no transition metal, which passed, and by 20 (24%) in 14 with one, which missed. Its 16 rates of abstraction are off threefold on average, which passed. Its 12 other rates are off twentyfold, and their changes between like cases by 106%, which missed. The worst are its only two of transition metals: Ti(NMe2)4 with NH3 is ten million times too slow, for no known reason, and Fe(CO)4 with H2, which changes spin, 20,000 times too fast. Its 20 activation energies are off by 7 kJ/mol (42%), which missed. In that order CCSD(T), which lacks that Ti case, is off by 6%, 16%, elevenfold, eightfold and 21%. Four more cases have no calculated rate. Nearly all the rates are of silanes and germanes, and none is of Mo, W, Ru, Rh or Ir, nor of an exchange between centres, a silylation, an addition to an oxo or a transfer of O.", "In 47 random cases with a rate, most of them small, a separate search from other random starts gave one over ten times higher in 1 (2%), by 300,000 times, and over ten times lower in 2.", "DFT refines only the potential's lowest saddle for a stage, unless that fails. "], "molecules": {"Ga(CH3)(NH2)2": {"spin": "singlet", "reacting_bonds": ["Ga–C 1.96 Å, order 1.09"], "charges_e": ["Ga +0.53"], "dipole_D": 0.11, "symmetry_number": 2}, "NH3": {"spin": "singlet", "reacting_bonds": ["H–N 1.01 Å, order 1.00"], "dipole_D": 1.7, "symmetry_number": 3}, "Ga(NH2)3": {"spin": "singlet", "reacting_bonds": ["Ga–N 1.82 Å, order 1.15"], "charges_e": ["Ga +0.57"], "dipole_D": 0.43, "symmetry_number": 1}, "CH4": {"spin": "singlet", "reacting_bonds": ["H–C 1.10 Å, order 1.00"], "dipole_D": 0.0, "symmetry_number": 12}}, "reaction_enthalpy_at_298_K_kJ_mol": {"ωB97M-V": -38.3, "PW6B95-D3(BJ)": -39.7, "PBE0-D3(BJ)": -36.4, "r²SCAN-D4": -40.2, "CCSD(T)": -40.4, "range": "4.0 kJ/mol, 10% of their mean size", "signs": "agree"}, "of_which_zero_point_kJ_mol": -0.5, "reaction_entropy_at_298_K_J_mol_K": -9.0, "ωB97M-V_reaction_free_energy_at_1_bar_kJ_mol": {"100 °C": -35.5, "200 °C": -35.3, "300 °C": -35.3, "400 °C": -35.3}, "paths": [{"whole_spin": "singlet", "tries": 208, "path": "The lowest found. A lower one may exist.", "stages": [{"saddle_between": "the reactants' complex and the products' complex, by descents on the potential, whose saddle is like this one", "imaginary_mode_cm-1": "1582i", "enthalpy_over_the_free_reactants_at_298_K_kJ_mol": {"ωB97M-V": 108.6, "PW6B95-D3(BJ)": 109.4, "PBE0-D3(BJ)": 95.8, "r²SCAN-D4": 89.4, "CCSD(T)": 109.8, "range": "20.4 kJ/mol, 20% of their mean size", "signs": "agree"}, "of_which_zero_point_kJ_mol": -4.2, "entropy_at_298_K_J_mol_K": -150.9, "parting": ["Ga–C 2.27 Å, order 0.52", "H–N 1.32 Å, order 0.40"], "forming": ["Ga–N 1.98 Å, order 0.69", "H–C 1.43 Å, order 0.46"], "other_bonds_between_the_two": ["Ga–H 1.89 Å, order 0.14"], "charge_on_the_first_reactants_atoms_e": -0.03, "structure_Å": "Ga 0.00 0.00 0.00; C -1.17 1.31 1.43; H -2.25 1.32 1.69; H -0.61 1.71 2.29; H -1.07 2.05 0.62; N 1.78 0.43 0.26; H 2.00 1.08 1.00; H 2.32 0.68 -0.56; N -0.72 -0.18 -1.69; H -0.52 0.53 -2.37; H -1.69 -0.45 -1.77; N -0.70 -1.35 1.27; H -0.02 -1.80 1.88; H -1.07 -0.11 1.55; H -1.38 -2.03 0.97"}], "lowest_complexes_found": [{"what": "the reactants' complex", "enthalpy_over_the_free_reactants_at_298_K_kJ_mol": {"ωB97M-V": -56.8, "PW6B95-D3(BJ)": -51.7, "PBE0-D3(BJ)": -58.1, "r²SCAN-D4": -59.7, "range": "8.0 kJ/mol, 14% of their mean size", "signs": "agree"}, "entropy_at_298_K_J_mol_K": -144.2, "parting": ["Ga–C 1.98 Å, order 1.07", "H–N 1.01 Å, order 0.97"], "forming": ["Ga–N 2.16 Å, order 0.40", "H–C 3.29 Å, order 0.00"], "charge_on_the_first_reactants_atoms_e": -0.25}]}], "rates": {"°C": [100, 200, 300, 400], "log10_rate_constant_cm3_per_molecule_and_s": {"ωB97M-V": [-28.5, -25.5, -23.4, -21.9], "PW6B95-D3(BJ)": [-28.6, -25.6, -23.5, -21.9], "PBE0-D3(BJ)": [-26.7, -24.1, -22.3, -20.9], "r²SCAN-D4": [-25.9, -23.4, -21.7, -20.4], "CCSD(T)": [-28.7, -25.7, -23.5, -22.0], "range": [2.8, 2.3, 1.8, 1.6]}, "ωB97M-V_log10_chance_per_collision": [-19.3, -16.3, -14.3, -12.8], "ωB97M-V_limited_at_300_°C_by": "a saddle", "ωB97M-V_tunnelling_factor_at_the_highest_saddle": [9.1, 3.2, 2.1, 1.7]}, "run_times": ["search over shapes, conformers and spins, with the learned potential OrbMol-v2, 4 runs (4 to 11 atoms): 9 to 38 s each on 4 vCPUs (AMD EPYC, Intel Xeon).", "ωB97X-D3(BJ) relaxations and vibrations, and single points in four functionals, in PySCF, 2 runs (10 to 11 atoms): 228 to 237 s each on 8 vCPUs (AMD EPYC).", "ωB97X-D3(BJ) relaxations and vibrations, and single points in four functionals, in PySCF, 2 runs (4 to 5 atoms): 15 to 16 s each on 4 vCPUs (AMD EPYC).", "search for a reaction's path, with the learned potential OrbMol-v2, 2 runs (15 atoms): 251 to 402 s each on 16 vCPUs (AMD EPYC, Intel Xeon).", "ωB97X-D3(BJ) saddle search and vibrations, and single points in four functionals, in PySCF (15 atoms): 452 s on 8 vCPUs (Intel Xeon).", "ωB97X-D3(BJ) relaxation of a complex, its vibrations, and single points in four functionals, in PySCF (15 atoms): 430 s on 8 vCPUs (Intel Xeon).", "CCSD(T) in a triple-zeta basis, and MP2 in that and a quadruple-zeta one, in PySCF (15 atoms): 1,147 s on 16 vCPUs (AMD EPYC).", "CCSD(T) in a triple-zeta basis, and MP2 in that and a quadruple-zeta one, in PySCF, 2 runs (10 to 11 atoms): 395 to 412 s each on 8 vCPUs (AMD EPYC).", "CCSD(T) in a triple-zeta basis, and MP2 in that and a quadruple-zeta one, in PySCF, 2 runs (4 to 5 atoms): 7 to 8 s each on 4 vCPUs (AMD EPYC)."]}